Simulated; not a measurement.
{"formula": "AlNb3(AsO4)6", "space_group": "R3", "property": "band gap", "method": {"name": "HSE06, without phonons or spin–orbit coupling, but for the values that name the coupling", "program": "dft"}, "notes": ["Coordinates of k are in the reciprocal axes of the conventional cell."], "values": {"band_gap_eV": 4.88, "gap_type": "indirect, but nearly direct", "valence_top_at": "Γ", "conduction_bottom_at": "zone-boundary point k = (0, 0.5, 1)", "least_direct_gap_eV": 4.91, "least_direct_gap_at": "zone-boundary point k = (0, 0.5, 1)", "band_gap_with_spin_orbit_eV": 4.86}, "structure": {"cell": {"a": 8.75, "c": 23.016}, "sites": [["Al", "3a", 0, 0, 0.0011], ["Nb", "3a", 0, 0, 0.2171], ["Nb", "3a", 0, 0, 0.4968], ["Nb", "3a", 0, 0, 0.7113], ["As", "9b", 0.0091, 0.735, 0.1013], ["As", "9b", 0.0161, 0.2951, 0.6078], ["O", "9b", 0.0208, 0.1943, 0.5457], ["O", "9b", 0.0692, 0.8537, 0.7556], ["O", "9b", 0.0882, 0.8837, 0.0491], ["O", "9b", 0.1579, 0.4773, 0.9317], ["O", "9b", 0.1548, 0.6665, 0.1128], ["O", "9b", 0.1608, 0.6834, 0.8323], ["O", "9b", 0.196, 0.4608, 0.3264], ["O", "9b", 0.2035, 0.0834, 0.9541]], "relaxed_in": "r²SCAN", "starting_structure": "a guess, made by putting other elements into another crystal's structure, and relaxing or resizing it with learned potentials"}, "ground_state": {"method": "r²SCAN", "program": "dft", "energy_above_hull_meV_per_atom": 0, "band_gap_eV": 3.73, "magnetic_order": "none"}, "notes_on_the_results": {"notes": ["The gap with spin–orbit coupling is HSE06's, less the 0.02 eV that the coupling takes from the gap in r²SCAN on this structure."], "on_the_method": {"known_error": "In our tests on 35 oxides of early transition metals to which it gave over 4 eV, HSE06's gap was always wider than the measured one, mostly an edge of absorption, by 1.0 eV on average."}}, "run_times": {"this_property": ["HSE06 single point with band energies (34 atoms, 16 k-points, bands at 2 k-points): 58 s on 16 vCPUs (AMD EPYC).", "r²SCAN+SOC single point with band energies (34 atoms, 25 k-points, with a search for the band edges over many further k-points): 1.9 min on 16 vCPUs (AMD EPYC).", "Together these used 45 vCPU-minutes.", "Of these, the runs added for a study of the band edges with spin–orbit coupling (methods run: r²SCAN+SOC) used 30 vCPU-minutes.", "A calculation may also rest on runs that weren't added for it."]}}